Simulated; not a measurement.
{"formula": "Ra2Pt3O8", "space_group": "C2/m", "property": "effective masses", "method": {"name": "r²SCAN without spin–orbit coupling or phonons, as the bare bands' conductivity masses, averaged over each edge's carriers at 300 K", "program": "The DFT code and BoltzTraP2 26.3.1"}, "notes": ["A carrier's mass is the harmonic mean over directions.", "The distance to the next band is the least at one k-point, among the states within 0.1 eV of the edge.", "Spin–orbit coupling on its heavy atoms can change the masses markedly.", "Coordinates of k are in the reciprocal axes of the conventional cell.", "The remaining notes are on the crystal's structure and ground state.", "Rough estimates, from structures that learned potentials relaxed, put some other structures of this formula higher, and DFT didn't calculate them.", "Nearly all the compounds of Ra from which the hull is built are copies of like elements' compounds, so a missing competing phase is likelier than usual."], "caution": "Some of these results are doubtful; see the notes after them.", "values": {"electron_mass_mₑ": 3.7, "electron_masses_by_direction_mₑ": {"along b": 2.5, "at 2° from c": 4.1, "at 2° from the normal to the bc plane": 6.7}, "electron_density_of_states_mass_mₑ": 7.2, "effective_density_of_conduction_states_at_300_K_per_cm3": 4.8e+20, "conduction_bottom_at": "near k = (0.2, 0.41, −0.43)", "distance_to_the_next_conduction_band_eV": 0.25, "hole_mass_mₑ": 2.0, "hole_masses_by_direction_mₑ": {"at 9° from a": 1.1, "along b": 3.5, "at 9° from the normal to the ab plane": 3.6}, "hole_density_of_states_mass_mₑ": 2.6, "effective_density_of_valence_states_at_300_K_per_cm3": 1.1e+20, "valence_top_at": "zone-boundary point k = (0, 0, 0.5)", "distance_to_the_next_valence_band_eV": 0.58}, "structure": {"cell": {"a": 12.665, "b": 6.373, "c": 5.469, "beta": 109.85}, "sites": [["Ra", "4i", 0.2816, 0, 0.8239], ["Pt", "2a", 0, 0, 0], ["Pt", "4h", 0, 0.2515, 0.5], ["O", "4i", 0.0816, 0, 0.3961], ["O", "4i", 0.4111, 0, 0.5474], ["O", "8j", 0.0892, 0.2209, 0.8847]], "relaxed_in": "r²SCAN", "starting_structure": "a guess, made by putting other elements into another crystal's structure, with its cell estimated from like compounds, by learned potentials and a fit to DFT's volumes"}, "ground_state": {"method": "r²SCAN", "program": "dft", "energy_above_hull_meV_per_atom": 54, "magnetic_order": "none"}, "notes_on_the_results": {"notes": ["The gap of these bands, 1.04 eV, is well under HSE06's with spin–orbit coupling, 2.44, so their edges may be other states than the real ones, or have other shapes.", "The remaining notes are on the crystal's structure and ground state.", "In our tests on compounds of Rh, Ir, Pd, Pt or Au with oxygen or a halogen, so narrow a gap in r²SCAN was typically 45 to 65% narrower than HSE06's, which may itself be too wide."], "on_the_method": {"known_error": "We have no test on bands as narrow as its electrons', whose masses depend strongly on the functional, and whose real carriers often hop as small polarons."}}, "run_times": {"this_property": ["r²SCAN single point with band energies, 5 runs (13 atoms, 48 k-points): from 12 s (bands at 80 k-points) to 36 s (bands at 286 k-points) on 16 vCPUs (Intel Xeon), summing to 2.3 min.", "r²SCAN single point with band energies (13 atoms, 48 k-points, bands at 1 k-point): 27 s on 4 vCPUs (Intel Xeon).", "BoltzTraP2, band interpolation and Boltzmann transport (13 atoms, 4 bands, 589 irreducible k-points): 9 s on 4 vCPUs (AMD EPYC).", "Together these used 40 vCPU-minutes."]}}